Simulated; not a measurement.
{"formula": "EuTc2O8", "space_group": "P-3m1", "property": "Bader charges", "method": {"name": "r²SCAN+rVV10, with Bader's analysis of the density", "program": "our DFT code", "known_error": "In our tests on over 100 crystals, our DFT code's and VASP's mean charges of an element differed by 0.01 e in the median, and by about 0.3 e at most, in perchlorates, where our DFT code's match a calculation with all the electrons."}, "notes": ["Sites are numbered by element in the order of the structure's list, and are given only where an element's atoms differ by 0.05 e or more.", "A Bader charge is not an oxidation state: in a salt it's usually smaller, and in an alloy it also counts how the atoms share the space.", "Our own script averages the atoms' charges, and gives any maximum of the density on a bond between two like atoms of a non-metal or metalloid to those atoms.", "Electrons between the atoms, as in an electride, count as an atom's unless the density has a maximum there.", "The remaining notes are on the crystal's structure and ground state.", "r²SCAN can make the volume of a compound of divalent Eu 5% too small."], "caution": "The crystal's structure or ground state is in some doubt; see the notes after the results.", "structure": {"cell": {"a": 6.366, "c": 4.9}, "sites": [["Eu", "1a", 0, 0, 0], ["Tc", "2d", "1/3", "2/3", 0.3637], ["O", "2d", "1/3", "2/3", 0.7095], ["O", "6i", 0.1841, 0.8159, 0.2555]], "relaxed_in": "r²SCAN+rVV10", "starting_structure": "a guess, made by putting other elements into another crystal's structure, and relaxing or resizing it with learned potentials"}, "values": {"mean_charges_e": {"Eu": 1.95, "Tc": 2.59, "O": -0.89}, "charges_of_unlike_sites_e": {"O1": -0.78, "O2": -0.93}, "mean_basin_volumes_Å3": {"Eu": 17.8, "Tc": 10.8, "O": 16.6}}, "ground_state": {"method": "r²SCAN+rVV10", "program": "our DFT code", "energy_above_hull_meV_per_atom": 6, "magnetic_order": "ferromagnetic", "kind_of_order_is_decided_in_this_method": false}, "notes_on_the_results": {"notes": ["The remaining notes are on the crystal's structure and ground state.", "The crystal's relaxation moved far from the starting structure.", "The magnetic order is undecided, since the lowest states are too close to rank with confidence.", "r²SCAN puts europium's filled 4f states too high, which often closes a gap, and then makes its magnetic order unreliable. In that functional the crystal's electrons nearly fill whole bands, so the real one may well be a semiconductor.", "r²SCAN+rVV10 can choose the wrong magnetic order in a metal."]}, "run_times": {"this_property": ["Our DFT code, r²SCAN+rVV10 single point with Bader charges (11 atoms, 576 k-points, spin-polarised): 70 s on 16 vCPUs (Intel Xeon)."]}}